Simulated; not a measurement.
{"series": "Nb in place of Pt at the dislocations of Pt", "what_changes": "the dislocation", "about": "These values are gathered from the members' own records, and the series may have further members that aren't given here. A pair of members is compared in the methods that have both. The methods disagree on it if two put it in opposite orders, each by more than any stated margin, and it's otherwise too close to tell if one is within that margin. Signs are counted likewise. A percentage is null where the mean size is within the margin. Agreement between methods doesn't show that they're right.", "quantities": [{"quantity": "the binding energy at the best place found, in eV (positive for attraction)", "methods_and_checks": ["Plane-wave PAW DFT, on periodic arrays of dislocations 1 to 4 nm apart. PBEsol relaxed the structures, or RPBE those of Fe, Co and Ni, and the other methods are single points. This kind of calculation narrowly missed its check against measurements. r²SCAN gave 9 of 13 bindings within a factor of 1.5 (median error 18%), while H in Al, N in Fe, O in Ta and Ag in Al were 36 to 70% too weak. Differences between like cases had 13 of 16 signs right, but a median error of 53%, where 50% was allowed. That covers only the hosts Al, Fe, Ni, Cu, Ag, Ta and W."], "members": [{"member": "1/2⟨110⟩ edge dislocation", "PBEsol": 0.08, "r²SCAN": 0.07, "RPBE": 0.06}, {"member": "1/2⟨110⟩ 60° dislocation", "PBEsol": 0.11, "r²SCAN": 0.08, "RPBE": 0.07}], "agreement": {"margin": 0.03, "all methods": {"on_each_member's_sign": {"agree": 2, "disagree": 0}, "on_each_pair's_order": {"agree": 0, "disagree": 0, "too_close_to_tell": 1}}, "r²SCAN against PBEsol": {"on_each_member's_sign": {"agree": 2, "disagree": 0}, "on_each_pair's_order": {"agree": 0, "disagree": 0, "too_close_to_tell": 1}, "mean_difference": -0.02, "mean_absolute_difference_as_percent_of_the_mean_size": 21.1, "mean_absolute_difference_in_changes_between_members_as_percent_of_their_mean_size": null}, "RPBE against PBEsol": {"on_each_member's_sign": {"agree": 2, "disagree": 0}, "on_each_pair's_order": {"agree": 0, "disagree": 0, "too_close_to_tell": 1}, "mean_difference": -0.03, "mean_absolute_difference_as_percent_of_the_mean_size": 31.6, "mean_absolute_difference_in_changes_between_members_as_percent_of_their_mean_size": null}}}]}